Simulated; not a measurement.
{"title": "C dissolved in ε-TaN, between its sites and at its vacancies", "series": ["C in conducting nitrides, at vacancies", "C in conducting nitrides, between the sites", "Light impurities in ε-TaN, at N vacancies", "Light impurities in ε-TaN, at Ta vacancies", "Light impurities in ε-TaN, between the sites"], "method": "Plane-wave PAW DFT in VASP 6.6.1, in a neutral periodic cell of the ideal crystal, of fixed size, with no spin–orbit coupling. The supercells have no spin, though PBEsol tested the guest's main structures for a moment. The learned potentials PET-OMat-S 1.0 and PET-MAD-S 1.6 proposed structures and shaped the optimiser's steps, and give none of the values. r²SCAN relaxed them with quicker settings: a coarse 2×2×2 k-mesh, a smearing of 0.2 eV, a cutoff of 400 eV, and softer PAW datasets, some with fewer semicore shells. Those also gave the guest's force constants, by central differences with the host held still. Its final energies are single points at 500 eV, with the recommended or harder datasets, on a 6×6×5 mesh in the coarse mesh's density (Harris's energy), extrapolated from a smearing of 0.1 eV to none. For those each structure was given any symmetry that it had within 0.1 Å, and stretched to those datasets' lattice, which was relaxed at 800 eV. r²SCAN+rVV10, PBEsol and RPBE gave single points at those structures on the coarse mesh, stretched to each one's own lattice (for r²SCAN+rVV10 only to first order, by the pressure), and take r²SCAN's correction for the mesh and its force constants. Each relaxed its own gases and elements.", "search": "Each potential relaxed the guest from starts all over the crystal and within 2.8 Å of each vacancy, and shook the lowest forms. Forms with a neighbour of another element in the vacancy, and the guest at that neighbour's site, were also sought. r²SCAN screened the unlike low ones by single points, and relaxed the likeliest. A lower form can be missed, and the guest meets no other defect or guest. Twenty random cases were searched again, harder and from another seed but with the same potentials. They gave no lower interstitial, and one trap that was 0.04 eV lower. ", "definitions": "A solution energy is that of putting one guest atom in the crystal, in the lowest form found, and is positive where that costs energy. It's static unless it has the zero-point energies, of the guest and the gas alone. At a vacancy the guest may take the empty site or lie beside it, and the removed atom joins its own pure element (N₂ gas; body-centred cubic Ta), so those energies are lower in a crystal that is poor in that element, and the sites are not for one equilibrium. A binding energy is that gained when an interstitial guest meets a vacancy that is already there. A solubility is the guests per host atom in equilibrium with 1 bar of each named gas, for an ideal gas and guests that don't meet. Above about −2 it only says how far the guest's activity must fall for the solution to be dilute, and any compound that the guest forms with the host would cap it. Values at a temperature count the guest's own harmonic vibrations and its equivalent places, but not the host's vibrations, expansion, melting or changes of phase, which can be worth a decade or two. A relaxation volume is the defect's swelling of the crystal at a fixed shape: the rise in the cell's pressure times its volume, over the bulk modulus for an even scaling of the perfect crystal. A free crystal's can differ much where the crystal is anisotropic or its atoms shift under pressure, and a small one even in sign. The strain energy is roughly what the even swelling would release, and hasn't been taken off.", "known_errors": "We found no sound measurement for this sort of guest and host, so these values are unchecked. In tests, a still finer mesh moved solution and binding energies by up to 0.07 eV (6%) in eight cases, harder datasets at 600 eV by up to 0.04 eV (1%) in six, and a self-consistent density moved five solution energies by up to 0.03 eV (1%). Seventeen metals' vacancies were within 3% of a second program's. The fine mesh's own correction can be 0.6 eV (20 to 60%), so the other methods, which borrow it, aren't wholly independent. The cell's size wasn't tested. Relaxation volumes come from the coarse mesh, and were up to 12% off for five interstitials, and probably about 20% for copper's vacancy, though one doubtful test gave 50%.", "doubts": ["Some of these results are doubtful; see the notes after them."], "host": {"name": "ε-TaN", "structure": "the hexagonal ε phase", "space_group": "P-62m (189)", "r²SCAN lattice constants, Å": [5.209, 5.209, 2.912], "r²SCAN bulk modulus, under a uniform stretch with no relaxation, GPa": 334, "supercell": "96 sites, about 10 Å or more from their images", "formation energy, eV per atom": {"r²SCAN": -1.33, "r²SCAN+rVV10": -1.4, "PBEsol": -1.34, "RPBE": -0.98}, "r²SCAN mean Bader charges, e": {"Ta": 1.67, "N": -1.67}}, "forms": {"as an interstitial": {"solution energy, eV": {"from diamond": {"static": {"r²SCAN": 1.97, "r²SCAN+rVV10": 1.99, "PBEsol": 2.06, "RPBE": 1.84}}, "from CH₄, leaving H₂": {"static": {"r²SCAN": 3.32, "r²SCAN+rVV10": 3.21, "PBEsol": 3.35, "RPBE": 3.29}, "with zero-point energies": {"r²SCAN": 2.79, "r²SCAN+rVV10": 2.68, "PBEsol": 2.83, "RPBE": 2.77}}}, "agreement": "r²SCAN, r²SCAN+rVV10, PBEsol and RPBE put the static solution energy from diamond from 1.84 to 2.06 eV, a spread of 11% of r²SCAN's value.", "log₁₀ of the solubility in this form": {"under CH₄ and H₂": {"100 °C": {"r²SCAN": -34.2, "r²SCAN+rVV10": -32.7, "PBEsol": -34.8, "RPBE": -34.0}, "400 °C": {"r²SCAN": -16.4, "r²SCAN+rVV10": -15.6, "PBEsol": -16.8, "RPBE": -16.3}, "800 °C": {"r²SCAN": -8.0, "r²SCAN+rVV10": -7.5, "PBEsol": -8.2, "RPBE": -7.9}}}, "r²SCAN's lowest form": {"form": "The guest is on a site of N, 0.01 Å from its centre. An atom of N (4.2 Å from the guest) lies off the sites, or shares one.", "guest's nearest atoms' distances, Å": {"Ta": [2.07, 2.16, 2.16, 2.16, 2.16]}, "guest's Bader charge, e": -1.76, "guest's Bader volume, Å³": 10.8, "quanta of the guest's vibrations, meV": [84, 86, 93], "relaxation volume, Å³": 7.5, "strain energy of the fixed cell, eV": 0.05, "atoms around the guest (x y z from it, Å)": "Ta 1.04 1.79 0.00; Ta -1.58 0.26 1.45; Ta 1.03 -1.21 -1.46; Ta -1.58 0.27 -1.45; Ta 1.04 -1.23 1.45; N 0.53 -2.70 -0.06; N -2.15 1.78 0.00; N -2.63 -0.96 -0.01; N 2.64 -0.97 0.00; N 0.00 0.01 -2.93; N 0.00 0.01 2.93; Ta -1.57 -2.71 -0.06"}, "other low forms": [{"static energy over that form, eV": {"r²SCAN": 0.04, "r²SCAN+rVV10": 0.04, "PBEsol": 0.05, "RPBE": 0.04}, "in r²SCAN": {"form": "The guest is on a site of N, 0.02 Å from its centre. An atom of N (3.9 Å from the guest) lies off the sites, or shares one.", "guest's nearest atoms' distances, Å": {"Ta": [2.07, 2.15, 2.16, 2.16, 2.16]}, "guest's Bader charge, e": -1.76, "guest's Bader volume, Å³": 10.8, "quanta of the guest's vibrations, meV": [86, 86, 93], "relaxation volume, Å³": 7.6, "strain energy of the fixed cell, eV": 0.05, "atoms around the guest (x y z from it, Å)": "Ta -2.07 -0.01 -0.01; Ta 0.55 1.50 1.44; Ta 0.54 -1.51 1.44; Ta 0.52 -1.49 -1.47; Ta 0.55 1.50 -1.46; N 2.17 -1.74 0.04; N 2.14 1.79 -0.01; N -0.46 2.75 -0.01; N -0.55 -2.76 0.05; N -0.01 -0.01 2.91; N -0.01 0.00 -2.95; Ta 3.15 0.02 0.00"}}, {"static energy over that form, eV": {"r²SCAN": 0.04, "r²SCAN+rVV10": 0.04, "PBEsol": 0.04, "RPBE": 0.03}, "in r²SCAN": {"form": "The guest is on a site of N, 0.02 Å from its centre. An atom of N (3.7 Å from the guest) lies off the sites, or shares one.", "guest's nearest atoms' distances, Å": {"Ta": [2.07, 2.15, 2.15, 2.16, 2.16]}, "guest's Bader charge, e": -1.78, "guest's Bader volume, Å³": 10.8, "quanta of the guest's vibrations, meV": [85, 87, 93], "relaxation volume, Å³": 7.6, "strain energy of the fixed cell, eV": 0.06, "atoms around the guest (x y z from it, Å)": "Ta 1.03 -1.79 -0.07; Ta -1.57 -0.29 -1.44; Ta 1.03 1.21 -1.44; Ta -1.57 -0.29 1.45; Ta 1.04 1.21 1.45; N -2.61 0.94 0.01; N 0.49 2.74 0.01; N -2.16 -1.80 0.00; N 2.64 0.97 0.00; N 0.01 -0.01 -2.92; N 0.00 -0.01 2.94; Ta -1.55 2.68 -0.01"}}]}, "at the N vacancy": {"solution energy, with the making of the vacancy, eV": {"from diamond": {"static": {"r²SCAN": 1.26, "r²SCAN+rVV10": 1.41, "PBEsol": 1.41, "RPBE": 0.68}}, "from CH₄, leaving H₂": {"static": {"r²SCAN": 2.61, "r²SCAN+rVV10": 2.63, "PBEsol": 2.7, "RPBE": 2.13}, "with zero-point energies": {"r²SCAN": 2.07, "r²SCAN+rVV10": 2.09, "PBEsol": 2.18, "RPBE": 1.61}}}, "binding energy, eV": {"static": {"r²SCAN": 4.44, "r²SCAN+rVV10": 4.48, "PBEsol": 4.28, "RPBE": 4.03}, "with zero-point energies": {"r²SCAN": 4.44, "r²SCAN+rVV10": 4.48, "PBEsol": 4.28, "RPBE": 4.03}}, "log₁₀ of the vacancies per host atom that would trap half of the guests": {"100 °C": {"r²SCAN": -59.5, "r²SCAN+rVV10": -60.0, "PBEsol": -57.3, "RPBE": -53.9}, "400 °C": {"r²SCAN": -32.7, "r²SCAN+rVV10": -33.0, "PBEsol": -31.5, "RPBE": -29.6}, "800 °C": {"r²SCAN": -20.3, "r²SCAN+rVV10": -20.4, "PBEsol": -19.5, "RPBE": -18.3}}, "in r²SCAN": {"form": "The guest is on a site of N, 0.01 Å from its centre.", "guest's nearest atoms' distances, Å": {"Ta": [2.07, 2.15, 2.15, 2.15, 2.15]}, "guest's Bader charge, e": -1.76, "guest's Bader volume, Å³": 10.7, "quanta of the guest's vibrations, meV": [85, 86, 93], "relaxation volume, Å³": 1.1, "strain energy of the fixed cell, eV": 0.0, "atoms around the guest (x y z from it, Å)": "Ta 1.03 -1.79 0.00; Ta -1.57 -0.27 -1.45; Ta 1.02 1.23 -1.45; Ta -1.57 -0.27 1.45; Ta 1.02 1.23 1.45; N -2.62 0.96 0.00; N 0.48 2.75 0.00; N -2.16 -1.79 0.00; N 2.62 0.98 0.00; N 0.00 -0.01 -2.92; N 0.00 -0.01 2.92; Ta -1.57 2.72 0.00"}}}, "notes_on_the_results": {"doubts": ["In the lowest interstitial at least one of the host's atoms has left its own site, which may take a high barrier. The values assume that such an atom stays near, though it may go off altogether and leave the guest with a vacancy. By the quicker settings, the guest in the undisturbed crystal lies about 2.0 eV higher, and would have a higher solution energy, a stronger binding to vacancies and perhaps a lower barrier, by up to that much."]}, "run_times": ["a perfect crystal, relaxed in r²SCAN in VASP, 4 runs (1 to 6 atoms): 60 to 465 s each on 32 vCPUs (AMD EPYC).", "a perfect crystal, relaxed in PBEsol in VASP, 3 runs (1 to 6 atoms): 49 to 263 s each on 32 vCPUs (AMD EPYC, Intel Xeon).", "a perfect crystal, relaxed in RPBE in VASP, 3 runs (1 to 6 atoms): 35 to 246 s each on 32 vCPUs (AMD EPYC, Intel Xeon).", "a perfect crystal, relaxed in r²SCAN+rVV10 in VASP, 3 runs (1 to 6 atoms): 68 to 305 s each on 32 vCPUs (AMD EPYC).", "a reference gas, relaxed in r²SCAN in VASP, with its vibrations, 3 runs (2 to 5 atoms): 197 to 443 s each on 16 vCPUs (AMD EPYC).", "a reference gas, relaxed in PBEsol in VASP, with its vibrations, 3 runs (2 to 5 atoms): 131 to 223 s each on 16 vCPUs (AMD EPYC).", "a reference gas, relaxed in RPBE in VASP, with its vibrations, 3 runs (2 to 5 atoms): 90 to 269 s each on 16 vCPUs (AMD EPYC, Intel Xeon).", "a reference gas, relaxed in r²SCAN+rVV10 in VASP, with its vibrations, 3 runs (2 to 5 atoms): 550 to 2,214 s each on 16 vCPUs (AMD EPYC).", "single points in r²SCAN and r²SCAN+rVV10 in VASP, with Bader charges by critic2, and r²SCAN's levels on the fine mesh, 14 runs (95 to 97 atoms): 1,438 to 7,021 s each on 32 vCPUs (AMD EPYC, Intel Xeon).", "a PBEsol single point in VASP, on the coarse mesh, 14 runs (95 to 97 atoms): 300 to 664 s each on 16 vCPUs (AMD EPYC, Intel Xeon).", "a RPBE single point in VASP, on the coarse mesh, 14 runs (95 to 97 atoms): 430 to 741 s each on 16 vCPUs (AMD EPYC, Intel Xeon).", "a search for forms and paths with the learned potential PET-OMat-S 1.0, which only proposes structures (97 atoms): 3,132 s on 8 vCPUs (AMD EPYC).", "a search for forms and paths with the learned potential PET-MAD-S 1.6, which only proposes structures (97 atoms): 1,905 s on 8 vCPUs (Intel Xeon).", "the choice of the next runs, with any further paths from the learned potential PET-OMat-S 1.0, 21 runs: 2 to 698 s each on 4 vCPUs (AMD EPYC, Intel Xeon).", "a r²SCAN single point in VASP, to screen a proposed structure, 100 runs (95 to 97 atoms): 284 to 723 s each on 16 vCPUs (AMD EPYC, Intel Xeon).", "a r²SCAN relaxation in VASP, with the guest's force constants, 8 runs (96 to 97 atoms): 1,011 to 1,692 s each on 32 vCPUs (AMD EPYC, Intel Xeon).", "a r²SCAN search for a saddle in VASP, with the guest's force constants and a descent to its ends, 10 runs (97 atoms): 1,633 to 6,312 s each on 32 vCPUs (AMD EPYC).", "a r²SCAN search for a saddle in VASP, from an elastic band, with the guest's force constants and a descent to its ends (97 atoms): 3,508 s on 32 vCPUs (AMD EPYC).", "PBEsol single points in VASP, with and without spin, 4 runs (96 to 97 atoms): 835 to 1,247 s each on 16 vCPUs (AMD EPYC, Intel Xeon).", "a search for single sites' forms with the learned potential PET-MAD-S 1.6, which only proposes structures, 2 runs (95 atoms): 555 to 1,180 s each on 4 vCPUs (AMD EPYC).", "a search for single sites' forms with the learned potential PET-OMat-S 1.0, which only proposes structures, 2 runs (95 atoms): 402 to 789 s each on 4 vCPUs (AMD EPYC, Intel Xeon).", "a r²SCAN relaxation in VASP, 2 runs (95 atoms): 585 to 725 s each on 32 vCPUs (AMD EPYC, Intel Xeon).", "a search for the guest's forms at a vacancy with the learned potential PET-OMat-S 1.0, which only proposes structures, 4 runs (96 atoms): 160 to 497 s each on 8 vCPUs (AMD EPYC).", "a search for the guest's forms at a vacancy with the learned potential PET-MAD-S 1.6, which only proposes structures, 2 runs (96 atoms): 143 to 417 s each on 8 vCPUs (AMD EPYC, Intel Xeon)."]}